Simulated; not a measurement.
{"material": "amorphous Si₈₂Ta₁₈ oxynitride with 11% N", "family": "silicate, aluminate and oxynitride glasses", "design": {"Al": 0, "Mg": 0, "Sr": 0, "La": 0, "Y": 0, "Sc": 0, "Ta": 18, "Ti": 0, "nitrogen": 11}, "nominal_atomic_percent": {"Si": 27.51, "Ta": 6.04, "O": 59.15, "N": 7.31}, "method": "One small cell of this glass, which a learned potential quenched from the melt. r²SCAN in the DFT code relaxed the atoms without spin, in a cell whose volume the potential had set, and HSE06 was run on the result. A gap lies between a cell's highest filled and lowest empty levels at Γ, so tail and defect states count. The formation energy is from the elements' crystals and O₂ and N₂ molecules, with no correction. The quench is many orders of magnitude faster than any real melt's, and the glass has no hydrogen or pores, so a deposited film may be denser or lighter. This composition may crystallise, unmix or lose nitrogen when it is really melted.", "check_against_measurements": "None of these values has been checked against measurements.", "atoms_in_the_cell": {"N": 6, "O": 45, "Si": 22, "Ta": 4}, "shows_crystalline_order": false, "formation_energy_ev_per_atom": -2.621, "r2scan_gap_ev": 2.899, "hse06_gap_ev": 3.88, "relaxation": {"converged": true, "steps": 16, "energy_change_ev": -0.339, "largest_force_left_ev_per_angstrom": 0.019}, "structure_from_the_learned_potential": {"cubic_cell_side_angstrom": 10.461, "positions_angstrom": {"N": [[4.614, 4.003, 5.636], [7.75, 2.567, 8.991], [7.919, 0.798, 6.864], [5.476, 1.944, 0.227], [6.441, 8.047, 3.532], [1.842, 0.256, 3.138]], "O": [[5.342, 1.116, 8.374], [7.14, 6.406, 1.662], [2.176, 3.044, 6.902], [2.796, 0.847, 0.535], [1.235, 8.494, 8.251], [0.542, 7.013, 5.191], [3.334, 1.475, 5.187], [6.86, 5.381, 4.343], [4.884, 5.618, 3.117], [10.021, 2.897, 3.308], [7.8, 1.656, 2.267], [8.22, 9.35, 5.012], [0.837, 7.953, 2.802], [7.241, 3.485, 6.566], [5.985, 3.162, 3.374], [3.985, 1.866, 2.596], [0.975, 0.97, 8.028], [2.893, 7.885, 10.245], [0.596, 9.013, 0.326], [4.183, 8.252, 2.089], [10.219, 0.965, 1.481], [9.172, 3.316, 0.836], [8.672, 6.582, 7.073], [1.719, 2.936, 1.991], [5.301, 3.67, 8.352], [1.003, 3.622, 9.061], [7.266, 6.93, 9.345], [9.238, 4.917, 9.312], [2.07, 3.696, 4.436], [9.825, 2.839, 7.153], [6.913, 4.535, 10.447], [8.965, 9.348, 2.564], [5.059, 9.267, 10.345], [5.744, 10.383, 2.585], [7.017, 8.545, 7.238], [0.553, 5.308, 3.098], [9.585, 9.071, 7.099], [3.152, 10.169, 8.429], [0.713, 5.849, 7.678], [5.049, 6.563, 0.161], [0.802, 6.39, 10.066], [1.927, 9.882, 5.985], [6.12, 5.882, 7.169], [4.028, 9.488, 4.386], [8.953, 7.06, 3.677]], "Si": [[8.318, 3.791, 10.021], [2.756, 0.039, 4.654], [0.102, 6.768, 3.618], [0.977, 3.733, 3.226], [8.094, 9.681, 6.608], [0.861, 2.597, 7.759], [3.088, 3.054, 5.548], [1.35, 7.913, 9.876], [1.772, 10.065, 7.612], [6.043, 2.41, 9.115], [8.116, 8.492, 3.678], [6.376, 6.388, 3.122], [2.528, 1.495, 2.049], [9.288, 2.2, 2.009], [5.077, 9.046, 3.216], [4.307, 7.942, 0.515], [5.469, 4.451, 4.172], [6.614, 6.122, 0.146], [7.199, 6.99, 7.7], [8.23, 2.33, 7.299], [0.36, 5.124, 9.099], [5.839, 4.262, 6.93]], "Ta": [[10.359, 7.353, 6.884], [4.277, 0.413, 9.8], [0.325, 9.689, 2.09], [5.869, 1.741, 2.127]]}}, "structure_relaxed_by_dft": {"cubic_cell_side_angstrom": 10.461, "positions_angstrom": {"N": [[4.621, 3.968, 5.615], [7.77, 2.567, 8.976], [7.964, 0.704, 6.775], [5.458, 1.9, 0.242], [6.562, 8.108, 3.734], [1.811, 0.223, 3.109]], "O": [[5.472, 1.031, 8.412], [6.953, 6.48, 1.682], [2.135, 3.078, 6.829], [2.822, 0.792, 0.496], [1.309, 8.59, 8.236], [0.474, 7.01, 5.132], [3.301, 1.476, 5.182], [6.851, 5.334, 4.293], [4.787, 5.866, 3.315], [10.102, 2.968, 3.259], [7.783, 1.919, 2.295], [8.681, 8.779, 5.404], [0.834, 7.977, 2.76], [7.189, 3.379, 6.547], [5.651, 3.398, 3.083], [4.005, 1.575, 2.625], [0.997, 0.995, 7.97], [2.84, 8.041, 10.407], [0.488, 9.032, 0.308], [4.42, 8.296, 2.106], [10.137, 0.976, 1.509], [9.267, 3.366, 0.77], [8.507, 6.496, 7.005], [1.822, 2.896, 1.937], [5.276, 3.581, 8.356], [0.982, 3.704, 8.967], [7.159, 6.883, 9.347], [9.223, 4.981, 9.279], [2.145, 3.709, 4.359], [9.793, 2.808, 7.12], [6.943, 4.535, 0.032], [9.041, 9.474, 2.909], [5.111, 9.206, 10.279], [5.983, 10.417, 2.659], [6.863, 8.492, 7.262], [0.693, 5.324, 2.974], [9.393, 8.925, 7.676], [3.221, 10.248, 8.319], [0.554, 5.942, 7.568], [4.937, 6.51, 0.126], [0.855, 6.45, 9.956], [1.916, 9.888, 5.938], [6.034, 5.796, 7.176], [4.081, 9.544, 4.352], [8.995, 6.965, 3.5]], "Si": [[8.342, 3.818, 9.985], [2.771, 0.042, 4.612], [0.162, 6.741, 3.551], [1.079, 3.739, 3.141], [8.093, 9.563, 6.833], [0.839, 2.623, 7.704], [3.088, 3.056, 5.514], [1.341, 8.007, 9.843], [1.809, 10.098, 7.568], [6.07, 2.373, 9.156], [8.266, 8.397, 3.867], [6.341, 6.481, 3.205], [2.552, 1.42, 2.004], [9.311, 2.296, 1.988], [5.23, 9.131, 3.265], [4.324, 7.948, 0.537], [5.38, 4.551, 4.154], [6.518, 6.095, 0.164], [7.071, 6.934, 7.71], [8.217, 2.249, 7.269], [0.335, 5.207, 9.0], [5.81, 4.174, 6.93]], "Ta": [[10.108, 7.395, 6.787], [4.311, 0.348, 9.754], [0.3, 9.719, 2.102], [5.865, 1.789, 2.129]]}}, "run_times": ["a learned potential's quench at 7 K/ps in LAMMPS, 4 melts to a run, 4 runs (399 to 402 atoms): 4,337 to 4,388 s each on 4 vCPUs (AMD EPYC).", "a learned potential's quench of 6 small cells in LAMMPS (78 atoms): 231 s on 4 vCPUs (AMD EPYC).", "r²SCAN relaxation, 6 runs (77 to 83 atoms): 24 to 78 s each on 16 vCPUs (AMD EPYC, Intel Xeon).", "r²SCAN single point, 6 runs (77 to 83 atoms): 6 to 13 s each on 16 vCPUs (AMD EPYC).", "HSE06 single point, 6 runs (77 to 83 atoms): 30 to 66 s each on 16 vCPUs (AMD EPYC)."]}